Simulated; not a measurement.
{"material": "I4/m Ga₂Te₅(101) on F-43m AlP(110)", "family": "junctions of semiconductors and insulators", "design": {"substrate": "AlP", "film": "Ga2Te5", "fit": 1}, "method": "One abrupt interface between two stoichiometric slabs in vacuum, at 0 K, with the film strained to the substrate. Indices are on the axes of each space group's standard setting. Each crystal was relaxed beforehand in r²SCAN+rVV10 in VASP. The learned potential PET-MAD ranked its faces and endings, and with D3 chose the arrangement, and but for magnetic metals and some other magnets set the film's thinning and inner displacements and each slab's far face, which DFT holds as they are. r²SCAN+rVV10 in our DFT code (PAW, 480 eV, dipole correction) relaxed up to 6 Å on each side of the interface, and the same atoms of each slab alone, for up to three pairs of endings. The values are those of the pair with the highest work of separation less the cost of its two cuts, which is the potential's less what the bare slabs gain in DFT. Band edges are those of the unstrained bulk crystals in HSE06, plus any spin–orbit shift from r²SCAN in VASP, lined up by the atoms' potentials in each slab's middle, and followed to the interface along any field there.", "check_against_measurements": {"summary": "The valence offsets were compared with published measurements on 103 pairs, whatever face was measured, and the conduction offsets on 40, many of them derived from measured gaps. They were 0.91 and 0.93 eV off (root mean square). Half of the valence offsets were within 0.38 eV, but 19 missed by over 1 eV, and the worst by 3.9 eV. Sorted afterwards, those with a face that is said to be made neutral by a partly filled plane, or with a warning of a field, did no better than predicting no change, and those with a gap of over 6 eV were about 1.2 eV off. The work and the dipole are unchecked. About a fifth of the library was added after this comparison: most of its magnets, ordered alloys and semimetals, every crystal of over 24 atoms, and those with Pr, Nd or a noble gas.", "properties": {"valence offset": {"bar": "missed, with a mean error in a change of 0.92 eV, against a bar of 0.35 and 1.76 for predicting no change", "least_change_taken_as_resolved": "0.95 eV"}, "conduction offset": {"bar": "missed, with a mean error in a change of 0.70 eV, against a bar of 0.35 and 1.42 for predicting no change", "least_change_taken_as_resolved": "0.95 eV"}}}, "known_limit": "Our DFT code often warns that a k-mesh, which is shifted off Γ, lacks the crystal's symmetry. For 107 bulk crystals with that warning, the HSE06 gaps were within 0.1 eV of VASP's. Its effect on the slabs is untested.", "warnings": ["Nothing tests how far the two crystals would react in time, or whether this interface could be grown. Other faces, endings or oxygen contents can give very different values."], "substrate": {"formula": "AlP", "space_group": "F-43m", "lattice_lengths_A": [5.464, 5.464, 5.464], "face": "(110)", "cells_in_the_ending": 1, "outer_planes_before_relaxing": "AlP, AlP at 1.9 Å", "on_the_relaxed_bare_face": "each element's outermost atom lies at a depth of 0.0 Å for P and 0.6 Å for Al", "hse06_gap_eV": 2.27, "r2scan_rvv10_gap_without_spin_orbit_coupling_eV": 1.86, "spin_orbit_coupling_included": false, "bare_ionisation_energy_eV": 6.29, "bare_electron_affinity_eV": 4.03}, "film": {"formula": "Ga2Te5", "space_group": "I4/m", "lattice_lengths_A": [8.016, 8.016, 6.861], "face": "(101)", "cells_in_the_ending": 1, "outer_planes_before_relaxing": "Te, Ga at 0.4 Å, Te at 0.8 Å, Te at 1.7 Å", "on_the_relaxed_bare_face": "each element's outermost atom lies at a depth of 0.0 Å for Te and 1.5 Å for Ga", "note": "The lattice lengths are the unstrained crystal's, and the bare levels the strained film's.", "hse06_gap_eV": 1.5, "r2scan_rvv10_gap_without_spin_orbit_coupling_eV": 1.18, "spin_orbit_coupling_included": true, "bare_ionisation_energy_eV": 5.43, "bare_electron_affinity_eV": 3.93}, "fit": "1 cell of Ga₂Te₅(101) on 2 of AlP(110), with [11-1] along [1-1-2], in 42.2 Å² and 75 atoms; the film is strained by +3.6% and −3.6% in the plane and −0.1% along its normal", "values": {"valence_offset_eV": 0.61, "conduction_offset_eV": -0.16, "work_of_separation_J_per_m2": 0.96, "shortest_distance_across_A": 2.37, "interface_dipole_eV": -0.26, "alignment": "straddling (type I), with the lower conduction edge in Ga₂Te₅ and the higher valence edge in Ga₂Te₅"}, "standard_errors": {}, "definitions": {"valence_offset_eV": "The film's valence edge less the substrate's.", "conduction_offset_eV": "The film's conduction edge less the substrate's.", "work_of_separation_J_per_m2": "The energy to part the interface into two relaxed slabs, with the film still strained.", "shortest_distance_across_A": "The shortest distance between an atom of the substrate and one of the film.", "interface_dipole_eV": "How far joining raises the film's levels against the substrate's, from where a common vacuum level puts them."}, "search": ["the learned potential PET-MAD, with D3's dispersion, relaxed 32 placings, and has a work of separation of 0.96 J/m² for this one", "AlP ends, before relaxing and in one cell of its face, in AlP, AlP at 1.9 Å", "Ga₂Te₅ ends, before relaxing and in one cell of its face, in Te, Ga at 0.4 Å, Te at 0.8 Å, Te at 1.7 Å"], "other_endings": [], "bonding": "shortest distance across 2.37 Å (Ga–P, the film's atom first); contacts within 1.17 times their covalent radii and 0.7 Å of both atoms' shortest: Ga–P 2.4 per nm² at 2.37 Å, Te–Al 4.7 per nm² at 2.67–2.89 Å", "structure": {"cell_A": [[3.863, 5.464, 0.0], [-3.863, 5.464, 0.0], [0.0, 0.0, 57.6]], "symbols": "Al P Al P Al P Al P Al P Al P Al P Al P Al P Al P Al P Al P Al P Al P Al P Al P Al P Al P Al P Al P Te Ga Te Te Te Ga Te Te Ga Te Te Te Ga Te Te Ga Te Te Te Ga Te Te Ga Te Te Te Ga Te Te Ga Te Te Te Ga Te", "substrate_atoms": 40, "positions_from_the_learned_potential_A": [[-1.94, 7.79, 7.46], [-0.0, 1.22, 6.85], [-0.0, 0.0, 8.87], [1.93, 4.1, 8.97], [-1.93, 8.18, 10.91], [0.0, 1.34, 10.87], [0.0, 0.0, 12.81], [1.93, 4.1, 12.81], [1.93, 2.73, 14.75], [0.0, 1.37, 14.75], [0.0, 0.0, 16.68], [1.93, 4.1, 16.68], [1.93, 2.73, 18.61], [-0.0, 1.37, 18.61], [0.0, 10.92, 20.52], [1.93, 4.09, 20.56], [-1.94, 8.14, 22.48], [-0.02, 1.36, 22.43], [-3.75, 5.4, 24.3], [1.97, 4.1, 24.39], [1.93, 7.79, 7.46], [-0.0, 6.69, 6.85], [-0.0, 5.47, 8.87], [-1.93, 4.1, 8.97], [1.93, 8.18, 10.91], [0.0, 6.81, 10.87], [0.0, 5.46, 12.81], [-1.93, 4.1, 12.81], [1.93, 8.2, 14.75], [0.0, 6.83, 14.75], [0.0, 5.46, 16.68], [-1.93, 4.1, 16.68], [1.93, 8.2, 18.61], [0.0, 6.83, 18.61], [-0.0, 5.46, 20.53], [-1.93, 4.1, 20.52], [-1.93, 2.78, 22.49], [0.02, 6.85, 22.46], [-0.07, 5.29, 24.2], [-1.93, 3.96, 24.48], [2.45, 4.94, 50.75], [1.81, 2.96, 49.29], [-1.48, 5.92, 49.85], [1.25, 6.8, 49.0], [-0.18, 2.61, 47.66], [-2.73, 5.78, 47.51], [-0.29, 9.09, 47.12], [-1.31, 5.61, 45.27], [1.11, 8.87, 44.88], [2.38, 6.56, 44.58], [1.11, 2.25, 43.58], [-0.17, 8.86, 42.56], [1.1, 6.54, 42.27], [-0.36, 4.35, 41.87], [2.55, 6.45, 40.06], [1.11, 4.25, 39.67], [-1.49, 7.4, 39.37], [1.11, 8.56, 38.37], [-0.17, 4.24, 37.36], [1.1, 1.92, 37.06], [3.51, 5.19, 36.66], [-1.31, 7.29, 34.85], [-2.76, 5.09, 34.46], [-1.49, 2.78, 34.16], [1.11, 3.93, 33.16], [-0.17, 10.54, 32.15], [1.1, 8.23, 31.86], [-0.36, 6.03, 31.46], [-1.24, 2.67, 29.74], [1.22, 5.96, 29.31], [2.41, 3.61, 28.92], [-2.76, 4.82, 28.07], [-0.17, 5.91, 26.98], [1.21, 3.55, 26.56], [-0.34, 1.41, 26.47]], "relaxed_positions_A": [[-1.94, 7.79, 7.46], [-0.0, 1.22, 6.85], [-0.0, 0.0, 8.87], [1.93, 4.1, 8.97], [-1.93, 8.18, 10.91], [0.0, 1.34, 10.87], [0.0, 0.0, 12.81], [1.93, 4.1, 12.81], [1.93, 2.73, 14.75], [0.0, 1.37, 14.75], [0.0, 0.0, 16.68], [1.93, 4.1, 16.68], [1.93, 2.73, 18.61], [0.0, 1.37, 18.61], [0.01, 10.92, 20.53], [1.93, 4.09, 20.57], [-1.94, 8.15, 22.49], [-0.01, 1.36, 22.45], [-3.74, 5.4, 24.31], [1.98, 4.1, 24.41], [1.93, 7.79, 7.46], [-0.0, 6.69, 6.85], [-0.0, 5.47, 8.87], [-1.93, 4.1, 8.97], [1.93, 8.18, 10.91], [0.0, 6.81, 10.87], [0.0, 5.46, 12.81], [-1.93, 4.1, 12.81], [1.93, 8.2, 14.75], [0.0, 6.83, 14.75], [0.0, 5.46, 16.68], [-1.93, 4.1, 16.68], [1.93, 8.2, 18.61], [0.0, 6.83, 18.61], [0.0, 5.46, 20.54], [-1.92, 4.1, 20.53], [-1.91, 2.79, 22.5], [0.03, 6.86, 22.47], [-0.06, 5.29, 24.18], [-1.92, 3.96, 24.51], [2.43, 4.92, 50.78], [1.8, 2.94, 49.33], [-1.5, 5.91, 49.88], [1.24, 6.78, 49.04], [-0.2, 2.59, 47.7], [-2.75, 5.76, 47.55], [-0.31, 9.07, 47.15], [-1.33, 5.59, 45.3], [1.09, 8.85, 44.91], [2.36, 6.54, 44.61], [1.09, 2.23, 43.61], [-0.19, 8.84, 42.6], [1.08, 6.52, 42.3], [-0.37, 4.33, 41.9], [2.54, 6.43, 40.09], [1.09, 4.23, 39.7], [-1.51, 7.38, 39.4], [1.09, 8.54, 38.4], [-0.19, 4.22, 37.39], [1.08, 1.9, 37.1], [3.49, 5.17, 36.7], [-1.33, 7.28, 34.89], [-2.78, 5.07, 34.5], [-1.51, 2.76, 34.2], [1.09, 3.92, 33.2], [-0.19, 10.52, 32.18], [1.08, 8.21, 31.89], [-0.37, 6.02, 31.49], [-1.25, 2.65, 29.77], [1.19, 5.96, 29.33], [2.4, 3.62, 28.94], [-2.78, 4.82, 28.08], [-0.19, 5.89, 27.0], [1.2, 3.54, 26.58], [-0.34, 1.41, 26.49]], "largest_force_eV_per_A": 0.021}, "run_times": ["structure search with the learned potential PET-MAD and D3 (75 atoms): 124 s on 16 vCPUs (AMD EPYC).", "r²SCAN+rVV10 potentials and edges of a bulk crystal in our DFT code, 2 runs (2 to 7 atoms): 7 to 12 s each on 16 vCPUs (AMD EPYC, Intel Xeon).", "HSE06 band edges of a bulk crystal in our DFT code, 2 runs (2 to 7 atoms): 4 to 8 s each on 16 vCPUs (AMD EPYC).", "r²SCAN+rVV10 relaxation of a slab in our DFT code, 3 runs (35 to 75 atoms): 42 to 273 s each on 16 vCPUs (Intel Xeon).", "r²SCAN+rVV10 single point of a slab in our DFT code, 3 runs (35 to 75 atoms): 26 to 128 s each on 16 vCPUs (Intel Xeon)."]}